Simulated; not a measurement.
{"reaction": "CoCp(CO) + Si(NH2)4 → CoH(NHSi(NH2)3)Cp(CO)", "site": "Si(NH2)4 stands for an amino group. The surface is silicon nitride.", "fragment": "CoCp(CO) is a fragment of the precursor CoCp(CO)2, and the cost of making it is left out.", "what": "Oxidative addition. It breaks H–N, and makes Co–H and Co–N.", "abbreviations": {"Cp": "cyclopentadienyl, C5H5"}, "about": "In area-selective deposition, unwanted growth often starts at a few sites or flaws of the surface that should stay bare. This is one first reaction at such a site, of a precursor, a fragment of one, an inhibitor, a co-reactant or a by-product. The second reactant is a small molecule that stands for one site of a surface, and its other groups only cap the bonds that would go on into the solid. It's free in the gas, so it lacks the solid's stiffness, crowding and neighbouring sites, and a cap that bends round and binds can set a value or a trend. Each molecule is taken as a monomer, though some dimerise, as many of Al's do. The entropies and rates are those of two free molecules, so they don't give a chance of sticking to a surface. The reaction was listed by rule, so the same pair may react faster in another way, and its molecules may never have been made. A complex may be held by a cap, and needn't be the lowest. Formulas show which atoms were joined at the start, and no multiple bonds.", "method": {"program": "PySCF 2.15.1, in Gaussian basis sets with density fitting. Elements beyond Kr have scalar-relativistic core potentials, and lighter ones no relativity.", "search": "The learned potential OrbMol-v2 searched each molecule's shapes, conformers and spins. It sought the path from random guesses with the bonds half made, and by drawing the free molecules together, and followed each saddle down on both sides. Isomers of one complex are taken to interconvert freely.", "structures": "The lowest few forms of each molecule and the lowest path's saddles were relaxed in ωB97X-D3(BJ), in def2-TZVP with def2-SVP on C and H. So were that path's intermediates, and the reactants' complex and the deepest one where the potential binds them by over 34 kJ/mol, in one whole spin. That functional also gave the harmonic vibrations (by finite differences), the dipoles, the Mayer bond orders and the Hirshfeld charges, whose free atoms are spherical, spin-restricted Hartree–Fock ones.", "energies": "Single points on those structures in def2-TZVPD, with no counterpoise correction. ωB97M-V is the main method, and each molecule has the spin that is lowest in it. Open shells are unrestricted, and so is a singlet saddle, pair's complex or molecule with a partly filled d shell, where ωB97X-D3(BJ) finds that lower. Those states were tested for stability only in that functional, from which the others start. The d⁰ molecules of Cr, Ru and Os were tested too, unless a doubt says otherwise, but are taken as open shells only where all four functionals prefer that by 8 kJ/mol or more, since exact exchange favours it. Other singlet molecules are restricted and untested. r²SCAN has no exact exchange, and usually puts barriers too low. Spin–orbit coupling is left out, but for the levels of free O, OH and halogen atoms, which are from separate first-order PBE0 runs in our DFT code.", "thermal_terms": "Ideal gases at 1 bar, of rigid rotors with unscaled harmonic vibrations, each in one conformer. The entropy of modes under about 100 cm⁻¹ is damped by Grimme's formula. All the methods share these terms.", "rates": "Transition-state theory from the free reactants over each saddle, with Eckart's tunnelling. That is in series with their meeting, as hard spheres 5 Å across, and with the products' parting, by detailed balance with such a meeting (or for a single product, with its falling apart at kT/h). They're forward rates, in the limit of high pressure, with any complex in a steady state. An error of 10 kJ/mol changes one eightfold at 300 °C. The shared entropies' error can be tenfold too, and isn't in the spread."}, "known_errors": ["Against measurements on small molecules, ωB97M-V missed three of our five marks. Its reaction enthalpies are off by 7 kJ/mol on average (8%) in 27 cases with no transition metal, which passed, and by 20 (24%) in 14 with one, which missed. Its 16 rates of abstraction are off threefold on average, which passed. Its 12 other rates are off twentyfold, and their changes between like cases by 106%, which missed. The worst are its only two of transition metals: Ti(NMe2)4 with NH3 is ten million times too slow, for no known reason, and Fe(CO)4 with H2, which changes spin, 20,000 times too fast. Its 20 activation energies are off by 7 kJ/mol (42%), which missed. In that order CCSD(T), which lacks that Ti case, is off by 6%, 16%, elevenfold, eightfold and 21%. Four more cases have no calculated rate. Nearly all the rates are of silanes and germanes, and none is of Mo, W, Ru, Rh or Ir, nor of an exchange between centres, a silylation, an addition to an oxo or a transfer of O.", "In 47 random cases with a rate, most of them small, a separate search from other random starts gave one over ten times higher in 1 (2%), by 300,000 times, and over ten times lower in 2.", "DFT refines only the potential's lowest saddle for a stage, unless that fails. ", "No site's model was checked against a measurement on a surface. So a small difference between two sites may be chance."], "molecules": {"CoCp(CO)": {"spin": "triplet", "charges_e": ["Co +0.15"], "dipole_D": 1.0, "symmetry_number": 1}, "Si(NH2)4": {"spin": "singlet", "reacting_bonds": ["H–N 1.01 Å, order 0.95"], "dipole_D": 0.01, "symmetry_number": 4}, "CoH(NHSi(NH2)3)Cp(CO)": {"spin": "singlet", "reacting_bonds": ["Co–H 1.45 Å, order 0.83", "Co–N 1.91 Å, order 0.79"], "charges_e": ["Co +0.10"], "dipole_D": 2.09, "symmetry_number": 1}}, "the_parted_bond_in_the_product": "H–N 2.31 Å, order 0.00", "reaction_enthalpy_at_298_K_kJ_mol": {"ωB97M-V": 58.7, "PW6B95-D3(BJ)": 67.5, "PBE0-D3(BJ)": 66.8, "r²SCAN-D4": 12.5, "range": "55.0 kJ/mol, 107% of their mean size", "signs": "agree"}, "of_which_zero_point_kJ_mol": 0.5, "reaction_entropy_at_298_K_J_mol_K": -186.3, "ωB97M-V_reaction_free_energy_at_1_bar_kJ_mol": {"100 °C": 129.0, "200 °C": 148.7, "300 °C": 168.4, "400 °C": 188.0}, "paths": [{"whole_spin": "singlet", "tries": 408, "path": "The lowest found. A lower one may exist.", "stages": [{"imaginary_mode_cm-1": "985i", "enthalpy_over_the_free_reactants_at_298_K_kJ_mol": {"ωB97M-V": 95.1, "PW6B95-D3(BJ)": 101.1, "PBE0-D3(BJ)": 95.8, "r²SCAN-D4": 38.7, "range": "62.4 kJ/mol, 75% of their mean size", "signs": "agree"}, "of_which_zero_point_kJ_mol": -3.5, "entropy_at_298_K_J_mol_K": -186.5, "parting": ["H–N 1.58 Å, order 0.22"], "forming": ["Co–H 1.45 Å, order 0.67", "Co–N 1.92 Å, order 0.67"], "charge_on_the_first_reactants_atoms_e": 0.13, "structure_Å": "Co 0.00 0.00 0.00; C 0.13 -0.59 2.06; H 0.60 0.00 2.85; C -1.23 -0.45 1.60; H -1.98 0.23 2.02; C -1.46 -1.40 0.58; H -2.40 -1.55 0.04; C -0.22 -2.04 0.32; H -0.04 -2.79 -0.45; C 0.75 -1.56 1.27; H 1.80 -1.86 1.31; C -0.17 1.75 0.07; O -0.39 2.87 0.15; N 3.16 0.45 -3.31; H 3.68 -0.37 -3.04; H 3.70 1.04 -3.92; Si 2.11 1.20 -2.16; N 1.22 -0.09 -1.48; H -0.34 0.15 -1.40; H 1.17 -0.93 -2.03; N 2.72 2.07 -0.81; H 3.02 1.56 0.01; H 3.25 2.92 -0.93; N 1.35 2.45 -3.08; H 0.85 3.18 -2.61; H 0.96 2.24 -3.99"}]}, {"whole_spin": "triplet", "tries": 336, "path": "The lowest found. A lower one may exist.", "stages": [{"saddle_between": "the reactants' complex and the product, by descents on the potential, whose saddle is like this one", "imaginary_mode_cm-1": "703i", "enthalpy_over_the_free_reactants_at_298_K_kJ_mol": {"ωB97M-V": 127.6, "PW6B95-D3(BJ)": 132.8, "PBE0-D3(BJ)": 127.2, "r²SCAN-D4": 96.8, "range": "36.0 kJ/mol, 30% of their mean size", "signs": "agree"}, "of_which_zero_point_kJ_mol": -12.5, "entropy_at_298_K_J_mol_K": -155.8, "parting": ["H–N 1.75 Å, order 0.17"], "forming": ["Co–H 1.46 Å, order 0.68", "Co–N 1.88 Å, order 0.82"], "charge_on_the_first_reactants_atoms_e": 0.1, "spin_on_them": 1.97, "structure_Å": "Co 0.00 0.00 0.00; C -1.25 -0.28 1.83; H -1.43 0.53 2.53; C -2.05 -0.60 0.69; H -2.96 -0.08 0.38; C -1.51 -1.77 0.08; H -1.90 -2.25 -0.82; C -0.34 -2.12 0.79; H 0.32 -2.95 0.55; C -0.18 -1.21 1.88; H 0.61 -1.25 2.63; C 0.79 1.62 0.73; O 1.05 2.61 1.23; N 1.74 0.12 -4.22; H 2.21 -0.77 -4.10; H 2.11 0.61 -5.02; Si 1.22 1.01 -2.85; N 0.56 -0.18 -1.78; H -0.60 0.87 -1.01; H 0.12 -0.96 -2.25; N 2.33 1.89 -1.86; H 2.98 1.36 -1.29; H 2.78 2.70 -2.24; N 0.25 2.26 -3.52; H -0.05 3.04 -2.95; H -0.42 2.05 -4.24"}], "lowest_complexes_found": [{"what": "the reactants' complex", "enthalpy_over_the_free_reactants_at_298_K_kJ_mol": {"ωB97M-V": -61.3, "PW6B95-D3(BJ)": -57.7, "PBE0-D3(BJ)": -61.2, "r²SCAN-D4": -63.4, "range": "5.7 kJ/mol, 9% of their mean size", "signs": "agree"}, "entropy_at_298_K_J_mol_K": -153.9, "parting": ["H–N 1.01 Å, order 0.92"], "forming": ["Co–H 2.60 Å, order 0.03", "Co–N 2.18 Å, order 0.34"], "charge_on_the_first_reactants_atoms_e": -0.18, "spin_on_them": 1.95}]}], "rates": {"whole_spin": "singlet", "°C": [100, 200, 300, 400], "log10_rate_constant_cm3_per_molecule_and_s": {"ωB97M-V": [-29.3, -26.5, -24.6, -23.3], "PW6B95-D3(BJ)": [-30.1, -27.2, -25.2, -23.8], "PBE0-D3(BJ)": [-29.4, -26.6, -24.7, -23.4], "r²SCAN-D4": [-21.4, -20.3, -19.5, -18.9], "range": [8.7, 6.9, 5.7, 4.9]}, "ωB97M-V_log10_chance_per_collision": [-19.7, -17.0, -15.2, -13.9], "ωB97M-V_limited_at_300_°C_by": "a saddle", "ωB97M-V_tunnelling_factor_at_the_highest_saddle": [1.9, 1.5, 1.3, 1.2]}, "doubts": ["Some of these results are doubtful; see the notes after them."], "notes_on_the_results": {"doubts": ["The rate is the singlet path's, which the reactants in their lowest spins can reach only by a change of spin. That crossing wasn't calculated, and can make it far slower.", "The triplet path, which the reactants enter with no crossing, gives a log10 rate constant of -26.1 at 300 °C in ωB97M-V, which is what would remain if they never crossed on the way in."]}, "run_times": ["search over shapes, conformers and spins, with the learned potential OrbMol-v2, 2 runs (13 atoms): 44 to 54 s each on 4 vCPUs (AMD EPYC).", "ωB97X-D3(BJ) relaxations and vibrations, and single points in four functionals, in PySCF, 2 runs (13 atoms): 249 to 1,400 s each on 8 vCPUs (AMD EPYC).", "search over shapes, conformers and spins, with the learned potential OrbMol-v2 (26 atoms): 320 s on 16 vCPUs (AMD EPYC).", "ωB97X-D3(BJ) relaxations and vibrations, and single points in four functionals, in PySCF (26 atoms): 8,621 s on 16 vCPUs (AMD EPYC).", "search for a reaction's path, with the learned potential OrbMol-v2, 6 runs (26 atoms): 680 to 2,187 s each on 16 vCPUs (AMD EPYC, Intel Xeon).", "ωB97X-D3(BJ) saddle search and vibrations, and single points in four functionals, in PySCF, 2 runs (26 atoms): 2,319 to 4,849 s each on 16 vCPUs (AMD EPYC).", "ωB97X-D3(BJ) relaxation of a complex, its vibrations, and single points in four functionals, in PySCF (26 atoms): 7,986 s on 16 vCPUs (AMD EPYC)."]}